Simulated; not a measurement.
{"series": "Wet etching by HF with acetic acid, with 3 further water molecules: Si–OH, with OH or OSiH₃ on the centre", "what_changes": "the number of OSiH₃ groups on the centre", "about": "These values are gathered from the members' own records, and the series may have further members that aren't given here. A pair of members is compared in the methods that have both. The methods disagree on it if two put it in opposite orders, each by more than any stated margin, and it's otherwise too close to tell if one is within that margin. Signs are counted likewise. A percentage is null where the mean size is within the margin. Agreement between methods doesn't show that they're right.", "quantities": [{"quantity": "the free-energy barrier at 25 °C, in kJ/mol, as the largest rise from the separate reactants, their complex or an intermediate", "methods_and_checks": ["Each cluster is a free molecule, whose name gives the bond that breaks after a dash, or as atoms 1 and 2 of its SMILES, and one step's rate isn't a film's etch rate. The functionals' values are def2-TZVPD single points by PySCF 2.15.1, in SMD water unless another continuum is named, on B3LYP-D4's structures, which a learned potential proposed, and with B3LYP-D4's vibrations. Any CCSD(T) is Psi4 1.11's DLPNO, with MP2's correction to the basis limit and ωB97M-V's solvation. The separate reactants are the cluster alone, and the etchant with its waters, each at 1 mol/L but for water, which is pure. Every method's barrier is along the path whose top is the lowest found by ωB97M-V, though it may start from a minimum beside that path, and every method's highest free energy is on that same path, which needn't be the lowest by the other methods. These calculations missed their check against measurements. ωB97M-V's barriers are 13 kJ/mol (17%) off on average for molecules in water, and order 49 of 53 clearly different pairs rightly, but its differences are about as far off as the measured ones are large. Against films' etch rates it's 27 kJ/mol (30%) off for Si, Ge and their compounds, and 44 (54%) too low for metals' oxides. It orders only 24 of 35 clear pairs of films rightly, and wrongly makes nitride faster than silica in dilute HF, and Ge slower than Si in H₂O₂.", "The etchant's parts start together, and the cost of bringing them together from a dilute bath is left out."], "members": [{"member": "Si(OH)₃–OH", "note": "Associative. Its zero leaves out the coming together of C₂H₄O₂ and HF from a dilute bath, whose free energy is +5 kJ/mol by ωB97M-V at 1 mol/L, from three waters round each.", "ωB97M-V": 48.8, "PBE0-D3(BJ)": 47.4, "r²SCAN-D4": 39.1, "LC-ωPBE-D3(BJ)": 51.2, "ωB97M-V in C-PCM": 54.8}, {"member": "Si(OSiH₃)₃–OH", "note": "Associative. Its zero leaves out the coming together of C₂H₄O₂ and HF from a dilute bath, whose free energy is +5 kJ/mol by ωB97M-V at 1 mol/L, from three waters round each.", "ωB97M-V": 52.7, "PBE0-D3(BJ)": 57.1, "r²SCAN-D4": 45.1, "LC-ωPBE-D3(BJ)": 57.8, "ωB97M-V in C-PCM": 62.5}], "agreement": {"margin": 4.0, "all methods": {"on_each_member's_sign": {"agree": 2, "disagree": 0}, "on_each_pair's_order": {"agree": 0, "disagree": 0, "too_close_to_tell": 1}}, "PBE0-D3(BJ) against ωB97M-V": {"on_each_member's_sign": {"agree": 2, "disagree": 0}, "on_each_pair's_order": {"agree": 0, "disagree": 0, "too_close_to_tell": 1}, "mean_difference": 1.5, "mean_absolute_difference_as_percent_of_the_mean_size": 5.7, "mean_absolute_difference_in_changes_between_members_as_percent_of_their_mean_size": null}, "r²SCAN-D4 against ωB97M-V": {"on_each_member's_sign": {"agree": 2, "disagree": 0}, "on_each_pair's_order": {"agree": 0, "disagree": 0, "too_close_to_tell": 1}, "mean_difference": -8.65, "mean_absolute_difference_as_percent_of_the_mean_size": 17.0, "mean_absolute_difference_in_changes_between_members_as_percent_of_their_mean_size": null}, "LC-ωPBE-D3(BJ) against ωB97M-V": {"on_each_member's_sign": {"agree": 2, "disagree": 0}, "on_each_pair's_order": {"agree": 0, "disagree": 0, "too_close_to_tell": 1}, "mean_difference": 3.75, "mean_absolute_difference_as_percent_of_the_mean_size": 7.4, "mean_absolute_difference_in_changes_between_members_as_percent_of_their_mean_size": null}, "ωB97M-V in C-PCM against ωB97M-V": {"on_each_member's_sign": {"agree": 2, "disagree": 0}, "on_each_pair's_order": {"agree": 0, "disagree": 0, "too_close_to_tell": 1}, "mean_difference": 7.9, "mean_absolute_difference_as_percent_of_the_mean_size": 15.6, "mean_absolute_difference_in_changes_between_members_as_percent_of_their_mean_size": null}}}, {"quantity": "the path's highest free energy above the separate reactants at 25 °C, in kJ/mol", "methods_and_checks": ["Each cluster is a free molecule, whose name gives the bond that breaks after a dash, or as atoms 1 and 2 of its SMILES, and one step's rate isn't a film's etch rate. The functionals' values are def2-TZVPD single points by PySCF 2.15.1, in SMD water unless another continuum is named, on B3LYP-D4's structures, which a learned potential proposed, and with B3LYP-D4's vibrations. Any CCSD(T) is Psi4 1.11's DLPNO, with MP2's correction to the basis limit and ωB97M-V's solvation. The separate reactants are the cluster alone, and the etchant with its waters, each at 1 mol/L but for water, which is pure. Every method's barrier is along the path whose top is the lowest found by ωB97M-V, though it may start from a minimum beside that path, and every method's highest free energy is on that same path, which needn't be the lowest by the other methods. These calculations missed their check against measurements. ωB97M-V's barriers are 13 kJ/mol (17%) off on average for molecules in water, and order 49 of 53 clearly different pairs rightly, but its differences are about as far off as the measured ones are large. Against films' etch rates it's 27 kJ/mol (30%) off for Si, Ge and their compounds, and 44 (54%) too low for metals' oxides. It orders only 24 of 35 clear pairs of films rightly, and wrongly makes nitride faster than silica in dilute HF, and Ge slower than Si in H₂O₂.", "The etchant's parts start together, and the cost of bringing them together from a dilute bath is left out."], "members": [{"member": "Si(OH)₃–OH", "ωB97M-V": 48.8, "PBE0-D3(BJ)": 47.4, "r²SCAN-D4": 39.1, "LC-ωPBE-D3(BJ)": 51.2, "ωB97M-V in C-PCM": 54.8}, {"member": "Si(OSiH₃)₃–OH", "ωB97M-V": 52.7, "PBE0-D3(BJ)": 57.1, "r²SCAN-D4": 45.1, "LC-ωPBE-D3(BJ)": 57.8, "ωB97M-V in C-PCM": 62.5}], "agreement": {"margin": 4.0, "all methods": {"on_each_member's_sign": {"agree": 2, "disagree": 0}, "on_each_pair's_order": {"agree": 0, "disagree": 0, "too_close_to_tell": 1}}, "PBE0-D3(BJ) against ωB97M-V": {"on_each_member's_sign": {"agree": 2, "disagree": 0}, "on_each_pair's_order": {"agree": 0, "disagree": 0, "too_close_to_tell": 1}, "mean_difference": 1.5, "mean_absolute_difference_as_percent_of_the_mean_size": 5.7, "mean_absolute_difference_in_changes_between_members_as_percent_of_their_mean_size": null}, "r²SCAN-D4 against ωB97M-V": {"on_each_member's_sign": {"agree": 2, "disagree": 0}, "on_each_pair's_order": {"agree": 0, "disagree": 0, "too_close_to_tell": 1}, "mean_difference": -8.65, "mean_absolute_difference_as_percent_of_the_mean_size": 17.0, "mean_absolute_difference_in_changes_between_members_as_percent_of_their_mean_size": null}, "LC-ωPBE-D3(BJ) against ωB97M-V": {"on_each_member's_sign": {"agree": 2, "disagree": 0}, "on_each_pair's_order": {"agree": 0, "disagree": 0, "too_close_to_tell": 1}, "mean_difference": 3.75, "mean_absolute_difference_as_percent_of_the_mean_size": 7.4, "mean_absolute_difference_in_changes_between_members_as_percent_of_their_mean_size": null}, "ωB97M-V in C-PCM against ωB97M-V": {"on_each_member's_sign": {"agree": 2, "disagree": 0}, "on_each_pair's_order": {"agree": 0, "disagree": 0, "too_close_to_tell": 1}, "mean_difference": 7.9, "mean_absolute_difference_as_percent_of_the_mean_size": 15.6, "mean_absolute_difference_in_changes_between_members_as_percent_of_their_mean_size": null}}}]}